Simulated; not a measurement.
{"material": "Fm-3m TiN(100) on Fd-3m Ge(100)", "family": "metals on semiconductors and insulators", "design": {"substrate": "Ge", "film": "TiN", "fit": 1}, "method": "One abrupt interface between two stoichiometric slabs in vacuum, at 0 K, with the film strained to the substrate. Indices are on the axes of each space group's standard setting. Each crystal was relaxed beforehand in r²SCAN+rVV10 in VASP. The learned potential PET-MAD ranked its faces and endings, and with D3 chose the arrangement, and but for magnetic metals and some other magnets set the film's thinning and inner displacements and each slab's far face, which DFT holds as they are. r²SCAN+rVV10 in our DFT code (PAW, 480 eV, dipole correction) relaxed up to 6 Å on each side of the interface, and the same atoms of each slab alone, for up to three pairs of endings. The values are those of the pair with the highest work of separation less the cost of its two cuts, which is the potential's less what the bare slabs gain in DFT. Band edges are those of the unstrained bulk crystals in HSE06, plus any spin–orbit shift from r²SCAN in VASP, lined up by the atoms' potentials in each slab's middle, and followed to the interface along any field there.", "check_against_measurements": {"summary": "The barriers were compared with published measurements on 249 pairs, whatever face was measured and with a pair's two barriers related by its measured gap, and were 0.45 eV off for electrons and 0.53 for holes (root mean square), with the largest misses on wide gaps. Their differences between two substrates under one metal beat predicting none, though for electrons only narrowly without the gaps of over 5 eV, but those between two metals on one substrate didn't: they were 0.44 eV off against 0.38, though 70% of those measured at 0.2 eV or more had the right sign. The works were compared with those of 62 pairs, mostly from liquid drops on ceramics or glass and then raised by 28% (the median by which the solid metals' calculated surface energies exceed their liquids' measured surface tensions), and were 0.76 J/m² too high on average, most of all on nitrides, SiC and diamond, and their differences were worse than predicting none (1.04 against 0.54 J/m²). The dipole is unchecked. Where two metals' barriers were calculated to differ by 0.65 eV or more, the measured difference was typically a third of that, so a ranking of metals is the calculation's, and may not hold in real contacts. The 25 electron barriers that were calculated at 0.6 eV or less, with 1.5 eV or more for holes, were 0.5 eV too low on average. About a fifth of the library was added after this comparison: most of its magnets, ordered alloys and semimetals, every crystal of over 24 atoms, and those with Pr, Nd or a noble gas. Eleven electron barriers with those metals, seven of them Cr's, were then 0.77 eV off, or 0.43 without Cr on BN, which was 2.2 eV too low. Three more were stopped unfinished.", "properties": {"electron barrier": {"bar": "missed, with an error in a change of substrate of 0.63 eV, against a bar of 0.40 and 1.31 for predicting no change", "least_change_taken_as_resolved": "0.65 eV"}, "hole barrier": {"bar": "missed, with an error in a change of substrate of 0.80 eV, against a bar of 0.40 and 1.71 for predicting no change", "least_change_taken_as_resolved": "0.8 eV"}}, "failed": {"a barrier's change between two metals on one substrate": "an error of 0.44 eV, against a bar of 0.40 and 0.38 for predicting no change", "work of separation": "an error in a change of 1.04 J/m², against a bar of 0.45 and 0.54 for predicting no change"}}, "known_limit": "Against measurements of liquid metals on crystals with a gap, this method's works of separation did worse than predicting no change. They are those of ideal, clean faces, and can be many times the measured ones, above all on diamond, SiC and nitrides. Our DFT code often warns that a k-mesh, which is shifted off Γ, lacks the crystal's symmetry. For 107 bulk crystals with that warning, the HSE06 gaps were within 0.1 eV of VASP's. Its effect on the slabs is untested.", "warnings": ["Nothing tests how far the two crystals would react in time, or whether this interface could be grown. Other faces, endings or oxygen contents can give very different values."], "caution": "Some of these results are doubtful; see the notes after them.", "substrate": {"formula": "Ge", "space_group": "Fd-3m", "lattice_lengths_A": [5.658, 5.658, 5.658], "face": "(100)", "cells_in_the_ending": 1, "outer_planes_before_relaxing": "Ge, Ge at 1.4 Å, Ge at 2.8 Å", "hse06_gap_eV": 0.67, "r2scan_rvv10_gap_without_spin_orbit_coupling_eV": 0.44, "spin_orbit_coupling_included": true, "bare_ionisation_energy_eV": 4.46, "bare_electron_affinity_eV": 3.79}, "film": {"formula": "TiN", "space_group": "Fm-3m", "lattice_lengths_A": [4.233, 4.233, 4.233], "face": "(100)", "cells_in_the_ending": 1, "outer_planes_before_relaxing": "TiN, TiN at 2.1 Å", "on_the_relaxed_bare_face": "each element's outermost atom lies at a depth of 0.0 Å for N and 0.2 Å for Ti", "note": "The lattice lengths are the unstrained crystal's, and the bare levels the strained film's.", "bare_work_function_eV": 2.81}, "fit": "9 cells of TiN(100) on 5 of Ge(100), with [01-1] along [01-3], in 80.0 Å² and 198 atoms; the film is strained by −0.4% and −0.4% in the plane and +0.3% along its normal", "values": {"electron_barrier_eV": 0.9, "hole_barrier_eV": -0.23, "work_of_separation_J_per_m2": 1.15, "shortest_distance_across_A": 2.65, "interface_dipole_eV": -1.88}, "standard_errors": {"electron_barrier_eV": 0.23, "hole_barrier_eV": 0.23, "interface_dipole_eV": 0.23}, "definitions": {"electron_barrier_eV": "The substrate's conduction edge less the Fermi level.", "hole_barrier_eV": "The Fermi level less the substrate's valence edge.", "work_of_separation_J_per_m2": "The energy to part the interface into two relaxed slabs, with the film still strained.", "shortest_distance_across_A": "The shortest distance between an atom of the substrate and one of the film.", "interface_dipole_eV": "How far joining raises the film's levels against the substrate's, from where a common vacuum level puts them.", "standard_errors": "Rough allowances for tied endings, a field in a slab, charge in r²SCAN's bands or a semimetal's gap on the k-mesh. They aren't statistical, and leave out the method's own error."}, "search": ["the learned potential PET-MAD, with D3's dispersion, relaxed 32 placings, and has a work of separation of 1.15 J/m² for this one", "Ge ends, before relaxing and in one cell of its face, in Ge, Ge at 1.4 Å, Ge at 2.8 Å", "TiN ends, before relaxing and in one cell of its face, in TiN, TiN at 2.1 Å", "the far face of Ge, away from the interface, is capped with hydrogen, which the count of atoms includes"], "other_endings": [], "bonding": "shortest distance across 2.65 Å (Ti–Ge, the film's atom first); contacts within 1.17 times their covalent radii and 0.7 Å of both atoms' shortest: Ti–Ge 6.2 per nm² at 2.65–2.75 Å", "structure": {"cell_A": [[4.001, 8.002, 0.0], [-8.002, 4.001, 0.0], [0.0, 0.0, 50.4]], "symbols": "Ge Ge Ge Ge Ge Ge Ge Ge Ge Ge Ge Ge Ge Ge Ge Ge H H Ge Ge Ge Ge Ge Ge Ge Ge Ge Ge Ge Ge Ge Ge Ge Ge H H Ge Ge Ge Ge Ge Ge Ge Ge Ge Ge Ge Ge Ge Ge Ge Ge H H Ge Ge Ge Ge Ge Ge Ge Ge Ge Ge Ge Ge Ge Ge Ge Ge H H Ge Ge Ge Ge Ge Ge Ge Ge Ge Ge Ge Ge Ge Ge Ge Ge H H Ti N Ti N Ti N Ti N Ti N Ti N Ti N Ti N Ti N Ti N Ti N Ti N Ti N Ti N Ti N Ti N Ti N Ti N Ti N Ti N Ti N Ti N Ti N Ti N Ti N Ti N Ti N Ti N Ti N Ti N Ti N Ti N Ti N Ti N Ti N Ti N Ti N Ti N Ti N Ti N Ti N Ti N Ti N Ti N Ti N Ti N Ti N Ti N Ti N Ti N Ti N Ti N Ti N Ti N", "substrate_atoms": 90, "positions_from_the_learned_potential_A": [[-4.0, 6.01, 8.49], [-4.0, 4.01, 9.87], [-2.0, 4.01, 11.28], [-2.0, 6.01, 12.7], [-4.0, 6.0, 14.12], [-4.0, 8.0, 15.53], [-2.0, 8.0, 16.95], [-2.0, 6.0, 18.36], [-4.0, 6.0, 19.78], [-4.0, 4.0, 21.19], [-2.0, 4.0, 22.6], [-2.0, 6.0, 24.02], [-4.02, 5.94, 25.42], [-4.06, 3.89, 26.84], [-2.03, 3.94, 28.2], [-2.49, 5.9, 29.59], [-2.81, 6.02, 7.55], [-5.19, 6.01, 7.55], [-4.0, 10.01, 8.49], [-4.0, 8.01, 9.87], [-2.0, 8.01, 11.28], [-2.0, 10.01, 12.7], [-4.0, 10.0, 14.12], [-4.0, 12.0, 15.53], [-6.0, 4.0, 16.95], [-2.0, 10.0, 18.36], [-4.0, 10.0, 19.78], [-4.0, 8.0, 21.19], [-2.0, 8.0, 22.6], [-2.0, 10.0, 24.02], [-3.99, 10.08, 25.45], [-3.99, 8.0, 26.74], [-2.09, 7.96, 28.28], [-2.87, 9.9, 29.59], [-2.81, 10.02, 7.55], [2.81, 6.01, 7.55], [0.01, 2.01, 8.49], [0.0, 0.01, 9.87], [-6.0, 4.01, 11.28], [-6.0, 6.01, 12.7], [-0.0, 2.0, 14.12], [-0.0, 4.0, 15.53], [-6.0, 8.0, 16.95], [-6.0, 6.0, 18.36], [0.0, 2.0, 19.78], [0.0, 0.0, 21.19], [-6.0, 4.0, 22.6], [-6.0, 6.0, 24.02], [0.02, 2.05, 25.42], [0.04, 0.13, 26.89], [-5.99, 3.98, 28.42], [-5.1, 6.05, 29.57], [-6.81, 6.02, 7.55], [-1.19, 2.01, 7.55], [0.01, 6.01, 8.49], [0.0, 4.01, 9.87], [-6.0, 8.01, 11.28], [2.0, 6.01, 12.7], [-0.0, 6.0, 14.12], [-0.0, 8.0, 15.53], [2.0, 8.0, 16.95], [2.0, 6.0, 18.36], [0.0, 6.0, 19.78], [-0.0, 4.0, 21.19], [-6.0, 8.0, 22.6], [2.0, 6.0, 24.02], [0.0, 5.99, 25.47], [0.05, 4.0, 26.91], [-5.89, 8.02, 28.28], [2.56, 6.06, 29.61], [1.19, 6.02, 7.55], [-1.19, 6.01, 7.55], [-4.0, 2.01, 8.49], [0.0, 8.01, 9.87], [2.0, 8.01, 11.28], [-2.0, 2.0, 12.7], [-0.0, 10.0, 14.12], [-4.0, 4.0, 15.53], [-2.0, 4.0, 16.95], [-2.0, 2.0, 18.36], [-4.0, 2.0, 19.78], [-0.0, 8.0, 21.19], [2.0, 8.0, 22.6], [-2.0, 2.0, 24.02], [-0.02, 9.92, 25.42], [-0.02, 7.97, 26.92], [2.03, 8.07, 28.3], [-2.5, 2.05, 29.64], [-2.81, 2.02, 7.55], [-1.19, 10.01, 7.55], [-1.24, 3.18, 42.67], [-3.24, 2.52, 42.85], [-3.24, 2.52, 40.66], [-1.24, 3.18, 40.68], [-1.24, 3.19, 38.58], [-3.24, 2.52, 38.55], [-3.24, 2.52, 36.42], [-1.24, 3.19, 36.46], [-1.26, 3.2, 34.34], [-3.23, 2.51, 34.31], [-3.24, 2.5, 32.21], [-1.21, 3.22, 32.19], [0.09, 5.85, 42.67], [-1.9, 5.19, 42.85], [-1.91, 5.19, 40.66], [0.1, 5.85, 40.68], [0.09, 5.85, 38.58], [-1.91, 5.18, 38.55], [-1.91, 5.19, 36.42], [0.09, 5.85, 36.47], [0.09, 5.85, 34.34], [-1.91, 5.2, 34.3], [-1.9, 5.2, 32.2], [0.09, 5.85, 32.19], [1.43, 8.52, 42.67], [-0.57, 7.85, 42.85], [-0.57, 7.85, 40.66], [1.43, 8.52, 40.68], [1.43, 8.52, 38.58], [-0.57, 7.85, 38.55], [-0.57, 7.85, 36.42], [1.43, 8.52, 36.47], [1.43, 8.51, 34.35], [-0.58, 7.85, 34.32], [-0.58, 7.85, 32.33], [1.42, 8.47, 32.23], [-6.57, 5.85, 42.67], [-0.57, 1.19, 42.85], [-0.57, 1.18, 40.66], [-6.57, 5.85, 40.68], [-6.57, 5.85, 38.58], [-0.57, 1.18, 38.55], [-0.58, 1.19, 36.42], [-6.58, 5.85, 36.47], [-6.57, 5.85, 34.35], [-0.58, 1.19, 34.32], [-0.58, 1.19, 32.32], [-6.62, 5.84, 32.23], [-5.24, 8.52, 42.67], [0.76, 3.85, 42.85], [0.76, 3.85, 40.66], [-5.24, 8.52, 40.68], [-5.24, 8.52, 38.58], [0.76, 3.85, 38.55], [0.76, 3.85, 36.42], [-5.24, 8.52, 36.47], [-5.22, 8.52, 34.34], [0.76, 3.85, 34.32], [0.77, 3.85, 32.33], [-5.23, 8.49, 32.23], [-3.91, 11.19, 42.67], [2.1, 6.52, 42.85], [2.09, 6.52, 40.66], [-3.91, 11.19, 40.68], [-3.91, 11.19, 38.58], [2.1, 6.52, 38.55], [2.09, 6.52, 36.43], [-3.91, 11.19, 36.47], [-3.92, 11.18, 34.35], [2.09, 6.5, 34.32], [2.08, 6.51, 32.22], [-3.92, 11.22, 32.24], [-3.91, 4.52, 42.67], [-5.91, 3.85, 42.85], [-5.91, 3.85, 40.66], [-3.91, 4.52, 40.68], [-3.91, 4.52, 38.58], [-5.91, 3.85, 38.55], [-5.91, 3.85, 36.42], [-3.91, 4.52, 36.46], [-3.89, 4.51, 34.32], [-5.91, 3.85, 34.31], [-5.91, 3.85, 32.29], [-3.91, 4.48, 32.21], [-2.57, 7.19, 42.67], [-4.57, 6.52, 42.85], [-4.57, 6.52, 40.66], [-2.57, 7.18, 40.68], [-2.57, 7.19, 38.58], [-4.57, 6.52, 38.55], [-4.57, 6.52, 36.42], [-2.57, 7.19, 36.46], [-2.6, 7.19, 34.34], [-4.58, 6.51, 34.3], [-4.58, 6.5, 32.2], [-2.59, 7.24, 32.23], [-1.24, 9.85, 42.67], [-3.24, 9.19, 42.85], [-3.24, 9.19, 40.66], [-1.24, 9.85, 40.68], [-1.24, 9.85, 38.58], [-3.24, 9.19, 38.55], [-3.24, 9.19, 36.43], [-1.24, 9.85, 36.47], [-1.23, 9.86, 34.34], [-3.23, 9.2, 34.31], [-3.23, 9.21, 32.23], [-1.21, 9.85, 32.23]], "relaxed_positions_A": [[-4.0, 6.01, 8.49], [-4.0, 4.01, 9.87], [-2.0, 4.01, 11.28], [-2.0, 6.01, 12.7], [-4.0, 6.0, 14.12], [-4.0, 8.0, 15.53], [-2.0, 8.0, 16.95], [-2.0, 6.0, 18.36], [-4.0, 6.0, 19.78], [-4.0, 4.0, 21.19], [-2.0, 4.0, 22.6], [-2.0, 6.0, 24.02], [-4.01, 5.96, 25.43], [-4.05, 3.9, 26.83], [-2.01, 3.95, 28.21], [-2.54, 5.9, 29.58], [-2.81, 6.02, 7.55], [-5.19, 6.01, 7.55], [-4.0, 10.01, 8.49], [-4.0, 8.01, 9.87], [-2.0, 8.01, 11.28], [-2.0, 10.01, 12.7], [-4.0, 10.0, 14.12], [-4.0, 12.0, 15.53], [-6.0, 4.0, 16.95], [-2.0, 10.0, 18.36], [-4.0, 10.0, 19.78], [-4.0, 8.0, 21.19], [-2.0, 8.0, 22.6], [-2.0, 10.0, 24.02], [-3.99, 10.06, 25.45], [-3.99, 8.0, 26.76], [-2.08, 7.98, 28.31], [-2.84, 9.96, 29.6], [-2.81, 10.02, 7.55], [2.81, 6.01, 7.55], [0.01, 2.01, 8.49], [0.0, 0.01, 9.87], [-6.0, 4.01, 11.28], [-6.0, 6.01, 12.7], [0.0, 2.0, 14.12], [0.0, 4.0, 15.53], [-6.0, 8.0, 16.95], [-6.0, 6.0, 18.36], [0.0, 2.0, 19.78], [0.0, 0.0, 21.19], [-6.0, 4.0, 22.6], [-6.0, 6.0, 24.02], [0.01, 2.06, 25.41], [0.04, 0.12, 26.86], [-6.0, 4.0, 28.38], [-5.14, 6.03, 29.58], [-6.81, 6.02, 7.55], [-1.19, 2.01, 7.55], [0.01, 6.01, 8.49], [0.0, 4.01, 9.87], [-6.0, 8.01, 11.28], [2.0, 6.01, 12.7], [0.0, 6.0, 14.12], [0.0, 8.0, 15.53], [2.0, 8.0, 16.95], [2.0, 6.0, 18.36], [0.0, 6.0, 19.78], [0.0, 4.0, 21.19], [-6.0, 8.0, 22.6], [2.0, 6.0, 24.02], [0.01, 5.99, 25.47], [0.06, 4.0, 26.9], [-5.9, 8.02, 28.3], [2.59, 6.06, 29.59], [1.19, 6.02, 7.55], [-1.19, 6.01, 7.55], [-4.0, 2.01, 8.49], [0.0, 8.01, 9.87], [2.0, 8.01, 11.28], [-2.0, 2.0, 12.7], [0.0, 10.0, 14.12], [-4.0, 4.0, 15.53], [-2.0, 4.0, 16.95], [-2.0, 2.0, 18.36], [-4.0, 2.0, 19.78], [0.0, 8.0, 21.19], [2.0, 8.0, 22.6], [-2.0, 2.0, 24.02], [-0.01, 9.93, 25.42], [-0.03, 7.99, 26.92], [2.04, 8.05, 28.28], [-2.47, 2.04, 29.62], [-2.81, 2.02, 7.55], [-1.19, 10.01, 7.55], [-1.25, 3.18, 42.63], [-3.25, 2.52, 42.82], [-3.25, 2.52, 40.63], [-1.25, 3.18, 40.65], [-1.25, 3.18, 38.55], [-3.25, 2.52, 38.52], [-3.25, 2.52, 36.42], [-1.25, 3.18, 36.44], [-1.3, 3.21, 34.33], [-3.25, 2.51, 34.29], [-3.24, 2.5, 32.17], [-1.23, 3.22, 32.18], [0.09, 5.85, 42.63], [-1.91, 5.18, 42.82], [-1.92, 5.18, 40.63], [0.09, 5.85, 40.65], [0.08, 5.85, 38.55], [-1.91, 5.18, 38.52], [-1.93, 5.18, 36.41], [0.08, 5.85, 36.45], [0.09, 5.85, 34.34], [-1.91, 5.2, 34.27], [-1.92, 5.21, 32.17], [0.08, 5.85, 32.18], [1.42, 8.52, 42.63], [-0.58, 7.85, 42.82], [-0.58, 7.85, 40.63], [1.42, 8.52, 40.65], [1.42, 8.52, 38.55], [-0.58, 7.85, 38.52], [-0.58, 7.85, 36.41], [1.42, 8.52, 36.45], [1.42, 8.5, 34.34], [-0.59, 7.85, 34.28], [-0.57, 7.86, 32.3], [1.41, 8.48, 32.23], [-6.58, 5.85, 42.63], [-0.58, 1.18, 42.82], [-0.58, 1.18, 40.63], [-6.58, 5.85, 40.65], [-6.58, 5.85, 38.55], [-0.58, 1.18, 38.52], [-0.59, 1.18, 36.41], [-6.59, 5.85, 36.44], [-6.54, 5.85, 34.33], [-0.58, 1.19, 34.28], [-0.58, 1.18, 32.3], [-6.64, 5.84, 32.24], [-5.25, 8.52, 42.63], [0.75, 3.85, 42.82], [0.75, 3.85, 40.63], [-5.25, 8.52, 40.65], [-5.25, 8.52, 38.55], [0.75, 3.85, 38.52], [0.76, 3.85, 36.4], [-5.25, 8.51, 36.44], [-5.22, 8.52, 34.33], [0.74, 3.84, 34.28], [0.74, 3.85, 32.3], [-5.25, 8.48, 32.22], [-3.92, 11.18, 42.63], [2.09, 6.52, 42.82], [2.08, 6.52, 40.63], [-3.91, 11.18, 40.65], [-3.92, 11.19, 38.55], [2.09, 6.52, 38.52], [2.09, 6.51, 36.42], [-3.91, 11.19, 36.45], [-3.95, 11.15, 34.34], [2.08, 6.51, 34.29], [2.07, 6.5, 32.18], [-3.93, 11.22, 32.24], [-3.92, 4.52, 42.63], [-5.92, 3.85, 42.82], [-5.92, 3.85, 40.63], [-3.91, 4.52, 40.65], [-3.92, 4.52, 38.55], [-5.92, 3.85, 38.52], [-5.91, 3.85, 36.41], [-3.92, 4.52, 36.44], [-3.89, 4.52, 34.32], [-5.92, 3.85, 34.26], [-5.92, 3.84, 32.24], [-3.92, 4.49, 32.2], [-2.58, 7.18, 42.63], [-4.58, 6.52, 42.82], [-4.58, 6.52, 40.63], [-2.58, 7.18, 40.65], [-2.58, 7.18, 38.55], [-4.58, 6.52, 38.52], [-4.59, 6.51, 36.43], [-2.58, 7.19, 36.44], [-2.63, 7.17, 34.32], [-4.59, 6.51, 34.27], [-4.6, 6.51, 32.12], [-2.59, 7.24, 32.23], [-1.25, 9.85, 42.63], [-3.25, 9.18, 42.82], [-3.25, 9.18, 40.63], [-1.25, 9.85, 40.65], [-1.25, 9.85, 38.55], [-3.25, 9.18, 38.52], [-3.26, 9.2, 36.42], [-1.25, 9.85, 36.44], [-1.24, 9.87, 34.33], [-3.23, 9.19, 34.28], [-3.23, 9.21, 32.17], [-1.2, 9.85, 32.24]], "largest_force_eV_per_A": 0.063}, "notes_on_the_results": {"warnings": ["The Fermi level has reached r²SCAN's own valence band, whose carriers hold it back, so the barriers are less sure. The edges are read just behind the relaxed atoms.", "A negative barrier's size isn't reliable, since the edges were corrected after the charge had settled, and the k-mesh misses the band's extremum. It means that there is little or no barrier, and that the other is about the gap.", "Alone, the slab of Ge has rearranged, moving an atom of Ge by 1.2 Å. Its bare levels are that slab's, and the work is measured against it."]}, "run_times": ["structure search with the learned potential PET-MAD and D3 (198 atoms): 269 s on 16 vCPUs (AMD EPYC).", "r²SCAN+rVV10 potentials and edges of a bulk crystal in our DFT code (2 atoms): 3 s on 16 vCPUs (AMD EPYC).", "HSE06 band edges of a bulk crystal in our DFT code (2 atoms): 4 s on 16 vCPUs (AMD EPYC).", "r²SCAN+rVV10 relaxation of a slab in our DFT code, 3 runs (90 to 198 atoms): 80 to 384 s each on 16 vCPUs (AMD EPYC).", "r²SCAN+rVV10 single point of a slab in our DFT code (198 atoms): 969 s on 60 vCPUs (Intel Xeon).", "r²SCAN+rVV10 single point of a slab in our DFT code, 2 runs (90 to 108 atoms): 73 to 99 s each on 16 vCPUs (AMD EPYC)."]}